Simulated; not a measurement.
{"formula": "Ba3Zn9Al2", "space_group": "Immm", "property": "Bader charges", "method": {"name": "r²SCAN, with Bader's analysis of the density", "program": "our DFT code", "known_error": "In our tests on over 100 crystals, our DFT code's and VASP's mean charges of an element differed by 0.01 e in the median, and by about 0.3 e at most, in perchlorates, where our DFT code's match a calculation with all the electrons."}, "notes": ["Sites are numbered by element in the order of the structure's list, and are given only where an element's atoms differ by 0.05 e or more.", "A Bader charge is not an oxidation state: in a salt it's usually smaller, and in an alloy it also counts how the atoms share the space.", "Our own script averages the atoms' charges, and gives any maximum of the density on a bond between two like atoms of a non-metal or metalloid to those atoms.", "Electrons between the atoms, as in an electride, count as an atom's unless the density has a maximum there."], "caution": "The crystal's structure or ground state is in some doubt; see the notes after the results.", "structure": {"cell": {"a": 4.494, "b": 8.947, "c": 15.962}, "sites": [["Ba", "2a", 0, 0, 0], ["Ba", "4i", 0, 0, 0.2749], ["Zn", "2d", 0.5, 0, 0.5], ["Zn", "8l", 0, 0.2957, 0.1137], ["Zn", "8l", 0, 0.3514, 0.3691], ["Al", "4h", 0, 0.1615, 0.5]], "relaxed_in": "r²SCAN", "starting_structure": "a guess, made by putting other elements into a known structure and scaling its cell"}, "values": {"mean_charges_e": {"Ba": 1.17, "Zn": -0.5, "Al": 0.51}, "charges_of_unlike_sites_e": {"Ba1": 1.12, "Ba2": 1.19, "Zn1": -0.77, "Zn2": -0.42, "Zn3": -0.52}, "mean_basin_volumes_Å3": {"Ba": 27.5, "Zn": 22.7, "Al": 17.0}}, "ground_state": {"method": "r²SCAN", "program": "our DFT code", "energy_above_hull_meV_per_atom": 96, "magnetic_order": "none"}, "notes_on_the_results": {"notes": ["The remaining notes are on the crystal's structure and ground state.", "The crystal's relaxation moved far from the starting structure.", "Started from a learned potential's guess instead, DFT relaxes the crystal into another form, with space group Immm and 22.49 Å³ per atom, which is 10 meV per atom lower, and which the energy above the hull doesn't count."]}, "run_times": {"this_property": ["Our DFT code, r²SCAN single point with Bader charges (14 atoms, 288 k-points): 30 s on 16 vCPUs (Intel Xeon)."]}}